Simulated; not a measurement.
{"formula": "CsRbS2", "space_group": "Pnma", "property": "effective masses", "method": {"name": "r²SCAN+rVV10 without spin–orbit coupling or phonons, as the bare bands' conductivity masses, averaged over each edge's carriers at 300 K", "program": "Our DFT code and BoltzTraP2 26.3.1", "known_error": "We have no test on bands as narrow as its holes', whose masses depend strongly on the functional, and whose real carriers often hop as small polarons, while in our tests the electrons' masses of 12 semiconductors were 8% off HSE06's."}, "notes": ["A carrier's mass is the harmonic mean over directions.", "The distance to the next band is the least at one k-point, among the states within 0.1 eV of the edge.", "Coordinates of k are in the reciprocal axes of the conventional cell.", "The remaining notes are on the crystal's structure and ground state.", "The gap in r²SCAN+rVV10 is typically 20 to 30% too narrow, by our tests."], "structure": {"cell": {"a": 9.062, "b": 6.254, "c": 10.283}, "sites": [["Cs", "4c", 0.0588, 0.25, 0.1452], ["Rb", "4c", 0.1058, 0.25, 0.6095], ["S", "8d", 0.2384, 0.5802, 0.3802]], "relaxed_in": "r²SCAN+rVV10", "starting_structure": "a guess, made by putting other elements into another crystal's structure, and relaxing or resizing it with learned potentials"}, "values": {"electron_mass_mₑ": 0.67, "electron_masses_by_direction_mₑ": {"along b": 0.3, "along a": 1.4, "along c": 3.0}, "electron_density_of_states_mass_mₑ": 1.5, "effective_density_of_conduction_states_at_300_K_per_cm3": 4.8e+19, "conduction_bottom_at": "zone-boundary point k = (0, 0.5, 0)", "distance_to_the_next_conduction_band_eV": 0.0, "hole_mass_mₑ": 3.2, "hole_masses_by_direction_mₑ": {"along b": 1.5, "along c": 5.3, "along a": 12}, "hole_density_of_states_mass_mₑ": 4.9, "effective_density_of_valence_states_at_300_K_per_cm3": 2.8e+20, "valence_top_at": "Γ", "distance_to_the_next_valence_band_eV": 0.0}, "ground_state": {"method": "r²SCAN+rVV10", "program": "our DFT code", "energy_above_hull_meV_per_atom": 3, "magnetic_order": "none"}, "notes_on_the_results": {"notes": ["Two bands meet at the conduction bottom, to within 5 meV.", "The remaining notes are on the crystal's structure and ground state.", "An estimate puts this formula's other structure higher. It rests on a stored DFT result in VASP's r²SCAN+rVV10, shifted by a fit to the scale of our DFT code's r²SCAN+rVV10. Only the shift depends on a structure that a learned potential relaxed."]}, "run_times": {"this_property": ["Our DFT code, r²SCAN+rVV10 single point with band energies, 6 runs (16 atoms, 16 k-points): from 8 s (bands at 24 k-points) to 36 s (bands at 320 k-points) on 16 vCPUs (AMD EPYC), summing to 2.2 min.", "Our DFT code, r²SCAN+rVV10 single point with band energies (16 atoms, 16 k-points, bands at 1 k-point): 5 s on 4 vCPUs (AMD EPYC).", "BoltzTraP2, band interpolation and Boltzmann transport (16 atoms, 12 bands, 643 irreducible k-points): 10 s on 4 vCPUs (Intel Xeon).", "Together these used 37 vCPU-minutes."]}}